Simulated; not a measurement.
{"series": "Adsorption of compounds of Ru on hydroxylated monoclinic HfO₂(-111), with 2.3 terminal OH and 2.3 bridging OH per nm²", "what_changes": "the ligands", "about": "These values are gathered from the members' own records, and the series may have further members that aren't given here. A pair of members is compared in the methods that have both. The methods disagree on it if two put it in opposite orders, each by more than any stated margin, and it's otherwise too close to tell if one is within that margin. Signs are counted likewise. A percentage is null where the mean size is within the margin. Agreement between methods doesn't show that they're right.", "quantities": [{"quantity": "adsorption energy, in eV", "methods_and_checks": ["Plane-wave PAW DFT, with one adsorbate in a periodic slab's cell. A learned potential proposed the poses, r²SCAN+rVV10 relaxed the best, and the other functionals took its lowest structure, which they relaxed again on metals and left as it was elsewhere, so another form may be lower in them. Each value is for the lowest structure found in which the adsorbate stays whole, counted from the clean slab and the free adsorbate, and is negative for binding. A member that reacted in every start, or in effect in its lowest structure, is missing. Reactions weren't searched for and no barrier was calculated, so a member with no remark on a lower product may be only metastable too. Members can also differ in their cell, as each one's coverage shows, and unlike surfaces in their slab's thickness and in how fully they're ended."], "members": [{"member": "RuO4", "note": "0.8 per nm²; O bonded to the surface's Hf at 2.14 Å; its class is unchecked against measurements", "r²SCAN+rVV10": -1.52, "rev-vdW-DF2": -1.07, "RPBE-D3": -0.57, "HSE06-D3": -1.19, "ωB97M-V": -1.13}, {"member": "RuCp2", "note": "0.8 per nm²; C bonded to the surface's Hf at 2.86 Å; its class is unchecked against measurements", "r²SCAN+rVV10": -0.82, "rev-vdW-DF2": -0.6, "RPBE-D3": -0.66, "HSE06-D3": -0.9, "ωB97M-V": -0.85}, {"member": "Ru(chd)(CO)3", "note": "0.8 per nm²; O bonded to the surface's Hf at 2.54 Å; its class is unchecked against measurements", "r²SCAN+rVV10": -1.07, "rev-vdW-DF2": -0.75, "RPBE-D3": -0.63, "HSE06-D3": -1.04, "ωB97M-V": -1.06}, {"member": "RuCpEt(CO)2", "note": "0.8 per nm²; O bonded to the surface's Hf at 2.43 Å; its class is unchecked against measurements", "r²SCAN+rVV10": -1.25, "rev-vdW-DF2": -0.94, "RPBE-D3": -0.94, "HSE06-D3": -1.3, "ωB97M-V": -1.24}, {"member": "Ru(dmbd)(CO)3", "note": "0.8 per nm²; O bonded to the surface's Hf at 2.48 Å; its class is unchecked against measurements", "r²SCAN+rVV10": -1.13, "rev-vdW-DF2": -0.81, "RPBE-D3": -0.69, "HSE06-D3": -1.12, "ωB97M-V": -1.11}, {"member": "Ru(C6H6)(chd)", "note": "0.8 per nm²; H partly bonded to the surface's Hf at 2.43 Å; its class is unchecked against measurements", "r²SCAN+rVV10": -0.95, "rev-vdW-DF2": -0.72, "RPBE-D3": -0.85, "HSE06-D3": -1.11, "ωB97M-V": -1.04}, {"member": "Ru(EtCp)2", "note": "0.8 per nm²; C partly bonded to the surface's Hf at 2.94 Å; its class is unchecked against measurements", "r²SCAN+rVV10": -1.14, "rev-vdW-DF2": -0.87, "RPBE-D3": -0.96, "HSE06-D3": -1.29, "ωB97M-V": -1.21}, {"member": "Ru(EtCp)(dmpd)", "note": "0.8 per nm²; C bonded to the surface's Hf at 2.84 Å; its class is unchecked against measurements", "r²SCAN+rVV10": -1.21, "rev-vdW-DF2": -0.92, "RPBE-D3": -1.05, "HSE06-D3": -1.39, "ωB97M-V": -1.27}, {"member": "Ru(acac)3", "note": "0.6 per nm²; O bonded to the surface's Hf at 2.17 Å, hydrogen-bonded, with 1 Ru–O bond much stretched; its class is unchecked against measurements; its own record has a doubt", "r²SCAN+rVV10": -2.29, "rev-vdW-DF2": -1.68, "RPBE-D3": -1.71, "HSE06-D3": -2.5, "ωB97M-V": -2.6}], "agreement": {"margin": 0.05, "all methods": {"on_each_member's_sign": {"agree": 9, "disagree": 0}, "on_each_pair's_order": {"agree": 20, "disagree": 9, "too_close_to_tell": 7}}, "rev-vdW-DF2 against r²SCAN+rVV10": {"on_each_member's_sign": {"agree": 9, "disagree": 0}, "on_each_pair's_order": {"agree": 32, "disagree": 0, "too_close_to_tell": 4}, "mean_difference": 0.336, "mean_absolute_difference_as_percent_of_the_mean_size": 26.5, "mean_absolute_difference_in_changes_between_members_as_percent_of_their_mean_size": 29.3}, "RPBE-D3 against r²SCAN+rVV10": {"on_each_member's_sign": {"agree": 9, "disagree": 0}, "on_each_pair's_order": {"agree": 22, "disagree": 9, "too_close_to_tell": 5}, "mean_difference": 0.369, "mean_absolute_difference_as_percent_of_the_mean_size": 29.2, "mean_absolute_difference_in_changes_between_members_as_percent_of_their_mean_size": 68.2}, "HSE06-D3 against r²SCAN+rVV10": {"on_each_member's_sign": {"agree": 9, "disagree": 0}, "on_each_pair's_order": {"agree": 28, "disagree": 4, "too_close_to_tell": 4}, "mean_difference": -0.0511, "mean_absolute_difference_as_percent_of_the_mean_size": 10.5, "mean_absolute_difference_in_changes_between_members_as_percent_of_their_mean_size": 40.2}, "ωB97M-V against r²SCAN+rVV10": {"on_each_member's_sign": {"agree": 9, "disagree": 0}, "on_each_pair's_order": {"agree": 27, "disagree": 3, "too_close_to_tell": 6}, "mean_difference": -0.0144, "mean_absolute_difference_as_percent_of_the_mean_size": 8.7, "mean_absolute_difference_in_changes_between_members_as_percent_of_their_mean_size": 41.8}}}]}